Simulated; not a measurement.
{"series": "Crystals of Sc and Zn", "what_changes": "the composition, and with it the structure", "about": "These values are gathered from the members' own records, and the series may have further members that aren't given here. A pair of members is compared in the methods that have both. The methods disagree on it if two put it in opposite orders, each by more than any stated margin, and it's otherwise too close to tell if one is within that margin. Signs are counted likewise. A percentage is null where the mean size is within the margin. Agreement between methods doesn't show that they're right.", "quantities": [{"quantity": "the static energy of formation from the elements, in eV an atom", "methods_and_checks": ["Plane-wave PAW DFT, with no Hubbard U or spin–orbit coupling. rev-vdW-DF2 made the structures, and the other functionals are single points on those. Each energy had a search for lower electronic states, and is extrapolated to no smearing. optB88-vdW is close kin to rev-vdW-DF2, so their agreement shows little, and RPBE has no dispersion, which leaves layered and molecular crystals strained or unbound. This sort of solid hasn't been checked against measurements here."], "members": [{"member": "ScZn in Pm-3m (221)", "rev-vdW-DF2": -0.402, "r²SCAN+rVV10": -0.42, "optB88-vdW": -0.415, "RPBE": -0.368}, {"member": "ScZn2 in P6_3/mmc (194)", "rev-vdW-DF2": -0.357, "r²SCAN+rVV10": -0.402, "optB88-vdW": -0.357, "RPBE": -0.329}, {"member": "ScZn12 in I4/mmm (139)", "rev-vdW-DF2": -0.134, "r²SCAN+rVV10": -0.169, "optB88-vdW": -0.127, "RPBE": -0.123}], "agreement": {"margin": 0.01, "all methods": {"on_each_member's_sign": {"agree": 3, "disagree": 0}, "on_each_pair's_order": {"agree": 3, "disagree": 0}}, "r²SCAN+rVV10 against rev-vdW-DF2": {"on_each_member's_sign": {"agree": 3, "disagree": 0}, "on_each_pair's_order": {"agree": 3, "disagree": 0}, "mean_difference": -0.0327, "mean_absolute_difference_as_percent_of_the_mean_size": 11.0, "mean_absolute_difference_in_changes_between_members_as_percent_of_their_mean_size": 10.1}, "optB88-vdW against rev-vdW-DF2": {"on_each_member's_sign": {"agree": 3, "disagree": 0}, "on_each_pair's_order": {"agree": 3, "disagree": 0}, "mean_difference": -0.002, "mean_absolute_difference_as_percent_of_the_mean_size": 2.2, "mean_absolute_difference_in_changes_between_members_as_percent_of_their_mean_size": 7.5}, "RPBE against rev-vdW-DF2": {"on_each_member's_sign": {"agree": 3, "disagree": 0}, "on_each_pair's_order": {"agree": 3, "disagree": 0}, "mean_difference": 0.0243, "mean_absolute_difference_as_percent_of_the_mean_size": 8.2, "mean_absolute_difference_in_changes_between_members_as_percent_of_their_mean_size": 8.6}}}]}